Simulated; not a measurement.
{"formula": "MgPdAl", "space_group": "Pnma", "property": "Bader charges", "method": {"name": "r²SCAN, with Bader's analysis of the density", "program": "our DFT code", "known_error": "In our tests on over 100 crystals, our DFT code's and VASP's mean charges of an element differed by 0.01 e in the median, and by about 0.3 e at most, in perchlorates, where our DFT code's match a calculation with all the electrons."}, "notes": ["A Bader charge is not an oxidation state: in a salt it's usually smaller, and in an alloy it also counts how the atoms share the space.", "Our own script averages the atoms' charges, and gives any maximum of the density on a bond between two like atoms of a non-metal or metalloid to those atoms.", "Electrons between the atoms, as in an electride, count as an atom's unless the density has a maximum there."], "values": {"mean_charges_e": {"Mg": 1.58, "Pd": -2.87, "Al": 1.29}, "mean_basin_volumes_Å3": {"Mg": 6.1, "Pd": 32.9, "Al": 10.9}}, "structure": {"cell": {"a": 6.012, "b": 4.152, "c": 7.99}, "sites": [["Mg", "4c", 0.0457, 0.25, 0.1683], ["Pd", "4c", 0.2614, 0.25, 0.8499], ["Al", "4c", 0.1486, 0.25, 0.5396]], "relaxed_in": "r²SCAN", "starting_structure": "a guess, made by putting other elements into a known structure and scaling its cell"}, "ground_state": {"method": "r²SCAN", "program": "our DFT code", "energy_above_hull_meV_per_atom": 24, "magnetic_order": "none"}, "run_times": {"this_property": ["Our DFT code, r²SCAN single point with Bader charges (12 atoms, 432 k-points): 50 s on 4 vCPUs (Intel Xeon)."]}}